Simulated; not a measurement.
{"title": "Electromigration barriers: the Hf interstitial in HfAl", "crystal": {"formula": "HfAl", "structure": "CrB type", "space group": "Cmcm (63)", "r²SCAN conventional cell's edges in Å, and its angles": [3.25, 10.82, 4.272, 90.0, 90.0, 90.0]}, "method": "Plane-wave PAW DFT in our DFT code, in a periodic cell of 96 sites, at the perfect crystal's lattice at 0 K, with no spin–orbit coupling or zero-point energy. The learned potential PET-MAD proposed the starting structures, and gives none of the values. Structures and vibrations are r²SCAN's, without spin, with 0.25 eV of Gaussian smearing and k-points about 0.24 Å⁻¹ apart. Energies are single points on an interpolated mesh that is three times as fine, extrapolated from 0.15 eV of smearing to none, each with a search for lower electronic and magnetic states at 0.37 Å⁻¹. PBEsol and RPBE take those structures, scaled to their own volumes of the crystal. The smooth cutoff's middle is 360 eV in r²SCAN and 360 eV in the others. Each energy is corrected to zero pressure, by r²SCAN's stress and bulk modulus. The vibrations of form 2 and the saddle of hop 4 were run separately, in 26 minutes on an H100, and aren't among its listed runs.", "lab_check": "This method missed its lab check. The main method differed from the measured values of 12 energies of vacancies' formation and migration by 12% on average; 5 elements' activation energies of self-diffusion by 3% on average; 5 elements' diffusion coefficients at high temperatures by a factor of 6.9 on average (all too low); 7 tracers' activation energies in compounds by 27% on average (5 too high); and 4 tracers' diffusion coefficients in compounds by a factor of 110 on average (all too low). Those are in Al, Co, Cu, Mo, MoSi2, Ni2Si, Ni3Al, NiAl, TiAl and W, and we found no firm value for Ru, Rh or Ir. Only the compounds' tracers were outside our limits. Compounds were taken as exactly stoichiometric, though a slight excess of one element can move their energies by more than these misses.", "our_tests": "In r²SCAN, in five or six crystals of high symmetry, cells of over twice the size moved 24 single defects' formation energies by 2% on average (0.13 eV at most), and 10 vacancies' barriers by 2% (0.08 eV). One of those cells' 9 searches for an interstitial missed its lowest form, by 0.2 eV. Denser k-points moved such energies by under 1% on average, and prefactors by up to threefold. A second search, on another potential, repeated 20 of 20 defects' barriers, and VASP's single points differed on 13 by under 1% on average (0.04 eV at most). A search can still miss a lower form or route. ", "about": "As this defect travels it carries 1 Hf atom with it. A migration barrier is the highest saddle of the lowest route found on which the defect advances without end, over the lowest form that has the same atoms, which needn't lie on that route. How much it carries depends on its number too, so the activation energy adds its formation energy, with atoms taken from or given to the bulk. That is an effective energy at 300 °C, with the chemical potentials that the bulk's single defects set at the exact composition. Rates are from classical harmonic transition-state theory, with the forms in equilibrium with each other, and are poor for barriers under about 0.15 eV. All methods use r²SCAN's vibrations of all the free atoms, in which any mode under 1.0 THz counts as that, but for a saddle's unstable one. Diffusion is that of a walk on the listed hops. A hop with no prefactor of its own takes that of r²SCAN's limiting one, and a form with no vibrations of its own takes the entropy of r²SCAN's lowest. The walk's count of parallel paths can be threefold off. The temperatures stand for a working chip, an accelerated test and the hottest step in making its wiring, at zero pressure. The current's force isn't calculated here. Lengths are in Å, volumes in Å³, charges in e and moments in μB. Bader charges are rough, and are left out where the program found their basins unstable. In r²SCAN the Hf interstitial rests at 0 K as Hf on Al's site and Al interstitial, which is 0.34 eV lower, and its barrier counts from there.", "search": {"about": "The potential tried the extra atom's hops, alone and in exchange with a neighbour. The defect could have at most two further misplaced atoms or empty sites, within about 5 Å. It sought no saddle over 7 eV. r²SCAN screened the likely hops by single points, and refined the lowest routes by climbing-image elastic bands.", "on the potential": {"forms": 8, "elastic bands": 175}, "in r²SCAN": {"single points": 21, "relaxations": 6, "elastic bands": 8}}, "effective formation energy of its lowest form, eV": {"r²SCAN": 4.06, "PBEsol": 3.78, "RPBE": 3.71, "spread": "0.35 eV, or 9% of their mean size"}, "binding energy of form 1 against its parts far apart (Hf on Al's site and Al interstitial), in eV, positive if bound": {"r²SCAN": 0.57, "PBEsol": 0.49, "RPBE": 0.53}, "supercell": [[-9.7495, 0.0, 8.5434], [-9.7495, 0.0, -8.5434], [0.0, -10.8201, -8.5434]], "perfect crystal, in r²SCAN": {"Al": {}, "Hf": {}}, "forms, with energies over each method's lowest": [{"form": 1, "energy, eV": {"r²SCAN": 0.0, "PBEsol": 0.0, "RPBE": 0.0}, "in r²SCAN": {"parts": [{"part": "Hf on Al's site", "neighbours": {"Al": "1 at 2.76, 1 at 2.79, 1 at 3.04, 2 at 3.19", "Hf": "2 at 2.94, 3 at 2.96, 2 at 3.16"}}, {"part": "Al interstitial", "neighbours": {"Al": "2 at 2.41", "Hf": "1 at 2.54, 2 at 2.56, 1 at 2.62, 1 at 3.04"}}], "the parts' distances from each other, from an antisite's lattice site": [3.23], "other atoms far off any site, with that distance": [["Hf", 0.62]], "structure": {"elements, in order": "Al48Hf49", "positions": [[-16.249, -4.6554, -1.055], [-14.5789, -0.7753, 1.025], [-14.3036, -10.1707, -5.3898], [-13.0697, -6.1314, -3.1966], [-13.0277, -4.6452, -1.0642], [-11.3313, -0.7573, -3.1964], [-11.3317, -10.0554, -9.6196], [-11.4052, -0.7394, 1.0758], [-11.4359, -10.0635, -5.3168], [-11.4173, -0.7573, 5.347], [-11.4169, -10.0554, -1.0764], [-9.7939, -6.1576, -7.4591], [-9.7703, -4.6649, -5.3302], [-9.7236, -6.1751, -3.2031], [-9.7573, -4.6613, -1.0848], [-9.9041, -6.1276, 1.0135], [-9.8498, -4.6062, 3.1823], [-8.1837, -0.7692, -3.1597], [-8.3885, -10.1341, -9.4797], [-8.1699, -0.8004, 1.1122], [-8.1017, -10.0583, -5.328], [-8.1136, -0.7753, 5.3256], [-8.217, -10.08, -1.1211], [-6.4996, -6.1642, -7.4297], [-6.4996, -4.623, -5.3204], [-6.4995, -6.1653, -3.1947], [-6.4995, -4.6189, -1.0702], [-16.2491, -6.1969, -7.5216], [-16.2491, -4.6603, -5.4], [-4.8155, -0.7693, -3.1598], [-4.6106, -10.134, -9.4798], [-4.8292, -0.8004, 1.1122], [-4.8974, -10.0582, -5.3281], [-14.635, -0.7753, -3.2178], [-14.5316, -10.08, -9.6645], [-3.2053, -6.1576, -7.4591], [-3.2288, -4.665, -5.3302], [-3.2756, -6.1752, -3.2031], [-3.2417, -4.6613, -1.0849], [-12.8445, -6.1276, -7.5299], [-12.8987, -4.6061, -5.3611], [-11.3434, -0.7393, -7.4676], [-11.3128, -10.0635, -13.8602], [-9.679, -6.1314, -11.74], [-9.721, -4.6452, -9.6076], [-8.1696, -0.7753, -7.5183], [-8.4449, -10.1705, -13.933], [-16.2489, -8.7805, -5.1113], [-6.4997, -9.282, -11.1655], [-16.2491, -1.7269, -1.0495], [-14.6227, -3.6439, 1.0974], [-14.424, -7.0233, -5.4921], [-13.0653, -8.9541, -3.1698], [-12.9829, -1.7748, -1.0965], [-11.3712, -3.6568, -3.1793], [-11.3421, -7.1767, -9.669], [-11.4075, -3.6013, 1.0341], [-11.3713, -7.1699, -5.2921], [-1.6278, -3.6568, -3.1793], [-11.4065, -7.1767, -1.1256], [-9.8104, -9.0394, -7.3716], [-9.7523, -1.8313, -5.3336], [-9.7813, -9.0669, -3.2344], [-9.7871, -1.8233, -1.0407], [-9.7882, -9.002, 0.9836], [-9.7806, -1.7455, 3.2227], [-8.1322, -3.6385, -3.2038], [-8.1493, -7.2129, -9.4956], [-8.1572, -3.6837, 1.0693], [-8.1283, -7.1727, -5.3341], [-17.8512, -3.666, -3.2573], [-8.1473, -7.1737, -1.0613], [-6.4996, -9.1229, -7.5112], [-6.4996, -1.6936, -5.3423], [-6.4996, -9.0651, -3.1695], [-6.4996, -1.6874, -1.045], [-16.2491, -9.1459, -7.7052], [-6.4995, -1.7685, 3.1758], [-4.8669, -3.6385, -3.2039], [-4.8498, -7.2129, -9.4956], [-4.8419, -3.6837, 1.0694], [-4.8709, -7.1727, -5.3341], [-14.6469, -3.6659, -3.2574], [-14.6013, -7.1737, -9.6047], [-3.1886, -9.0395, -7.3717], [-12.9964, -1.8314, 3.2098], [-12.9673, -9.0669, -11.7778], [-3.212, -1.8233, -1.0407], [-12.9604, -9.0019, -7.5599], [-12.9681, -1.7454, -5.3206], [-11.3411, -3.6012, -7.5093], [-1.6278, -7.17, -5.292], [-9.6835, -8.9541, -11.7131], [-9.7657, -1.7748, -9.6398], [-8.126, -3.6438, -7.4461], [-18.074, -7.0233, -5.492], [-16.249, -6.3863, -3.2457]]}}}, {"form": 2, "energy, eV": {"r²SCAN": 0.18, "PBEsol": 0.13, "RPBE": 0.15}, "in r²SCAN": {"parts": ["Hf on Al's site", {"part": "Al interstitial", "neighbours": {"Al": "2 at 2.36", "Hf": "1 at 2.52, 1 at 2.68, 1 at 2.83, 1 at 2.84"}}], "the parts' distances from each other, from an antisite's lattice site": [3.16], "other atoms far off any site, with that distance": [["Hf", 0.7], ["Al", 0.65]], "its vibrations' entropy over form 1's, with thermal expansion, in k": 1.3, "its share of these defects at 300 °C": 0.16}}, {"form": 3, "energy, eV": {"r²SCAN": 0.34, "PBEsol": 0.16, "RPBE": 0.37}, "in r²SCAN": {"parts": [{"part": "Hf interstitial", "neighbours": {"Al": "2 at 2.53, 4 at 2.98", "Hf": "2 at 2.72, 1 at 2.82"}}], "other atoms far off any site, with that distance": [["Al", 0.92], ["Al", 0.91]]}}, {"form": 4, "energy, eV": {"r²SCAN": 0.61, "PBEsol": 0.57, "RPBE": 0.58}, "in r²SCAN": {"parts": ["Hf on Al's site", {"part": "Al interstitial", "neighbours": {"Al": "1 at 2.38", "Hf": "1 at 2.47, 1 at 2.51, 1 at 2.54, 2 at 2.56"}}], "the parts' distances from each other, from an antisite's lattice site": [2.26]}}], "hops, with energies likewise": [{"hop": 1, "from form": 4, "to form": 3, "moves": ["Al goes 1.58 Å along about ⟨2-10⟩", "Hf goes 1.27 Å along about ⟨100⟩, from Al's site to off the sites"], "saddle, eV": {"r²SCAN": 0.61, "PBEsol": 0.56, "RPBE": 0.59}}, {"hop": 2, "from form": 3, "to form": 3, "moves": ["Hf goes 2.13 Å, from Hf's site to off the sites", "Hf goes 2.13 Å, from off the sites to Hf's site"], "saddle, eV": {"r²SCAN": 1.38, "PBEsol": 1.2, "RPBE": 1.39}, "r²SCAN Vineyard prefactor from form 1, THz": 10.0}, {"hop": 3, "from form": 1, "to form": 4, "moves": ["Al goes 2.8 Å", "Hf swings aside and back"], "saddle, eV": {"r²SCAN": 1.66, "PBEsol": 1.53, "RPBE": 1.47}, "r²SCAN Vineyard prefactor from form 1, THz": 44.0}, {"hop": 4, "from form": 3, "to form": 3, "moves": ["Hf goes 2.71 Å, from Hf's site to Hf's site", "Hf goes 2.31 Å, from off the sites to Hf's site", "Hf goes 2.31 Å, from Hf's site to off the sites"], "saddle, eV": {"r²SCAN": 1.83, "PBEsol": 1.61, "RPBE": 1.79}, "r²SCAN Vineyard prefactor from form 1, THz": 22.0}, {"hop": 5, "from form": 3, "to form": 3, "moves": ["Hf goes 2.64 Å", "Al goes 1.01 Å, from Al's site to off the sites", "Al goes 1.01 Å, from off the sites to Al's site"], "saddle, eV": {"r²SCAN": 1.92, "PBEsol": 1.68, "RPBE": 1.86}, "r²SCAN Vineyard prefactor from form 1, THz": 29.0}], "directions": {"along a": {"the hops in one period of r²SCAN's route, each in some orientation and sense": [3, 1, 1, 3], "limiting hop": {"r²SCAN": 3, "PBEsol": 3, "RPBE": 3}, "migration barrier, eV": {"r²SCAN": 1.66, "PBEsol": 1.53, "RPBE": 1.47, "spread": "0.19 eV, or 12% of their mean size"}, "each method's limiting saddle over the plain Hf interstitial, eV": {"r²SCAN": 1.32, "PBEsol": 1.37, "RPBE": 1.1}, "activation energy, with its formation, eV": {"r²SCAN": 5.72, "PBEsol": 5.31, "RPBE": 5.18, "spread": "0.54 eV, or 10% of their mean size"}, "r²SCAN migration volume": 3.2, "rates": {"r²SCAN unstable mode, i THz": 2.2, "r²SCAN Vineyard prefactor from form 1, in the fixed cell, THz": 44.0, "modes too soft to be harmonic, which count as 1.0 THz, with a slightly unstable one negative": [0.7], "prefactor with thermal expansion, as used, THz": 92.0, "log10 of the passages over one such saddle each way, per second, over the number of defects in the lowest form": {"100 °C": {"r²SCAN": -8.4, "PBEsol": -6.7, "RPBE": -5.9, "spread": 2.5}, "300 °C": {"r²SCAN": -0.6, "PBEsol": 0.5, "RPBE": 1.0, "spread": 1.6}, "400 °C": {"r²SCAN": 1.5, "PBEsol": 2.5, "RPBE": 3.0, "spread": 1.5}}}, "log10 of the defect's own diffusion coefficient at 300 °C, in cm²/s": {"r²SCAN": -16.0, "PBEsol": -14.9, "RPBE": -14.4}, "limiting saddle, in r²SCAN": {"moving atoms": [{"element": "Al", "off the straight line": 0.78, "neighbours": {"Hf": "1 at 2.44, 1 at 2.53, 1 at 2.62, 1 at 2.71", "Al": "1 at 2.45, 1 at 2.56"}}, {"element": "Hf", "off the straight line": 0.76, "neighbours": {"Al": "1 at 2.44, 2 at 2.60, 2 at 2.74", "Hf": "1 at 3.04"}}], "structure": {"elements, in order": "Al48Hf49", "positions": [[-16.2695, -4.6538, -1.0547], [-14.6872, -0.7628, 1.1139], [-14.6465, -10.1137, -5.2864], [-13.107, -6.1393, -3.2333], [-13.0212, -4.6781, -1.0689], [-11.5002, -0.8516, -3.1397], [-11.5804, -10.1012, -9.5178], [-11.4178, -0.7333, 1.1196], [-11.3939, -10.0376, -5.3031], [-11.3878, -0.7487, 5.3611], [-11.3395, -10.0537, -1.0277], [-9.7458, -6.1888, -7.4834], [-9.7391, -4.6789, -5.33], [-9.6919, -6.1935, -3.1914], [-9.8267, -4.6352, -1.0969], [-10.2094, -6.1411, 0.9282], [-9.9485, -4.5434, 3.1589], [-8.1488, -0.8749, -3.1036], [-8.1328, -10.1506, -9.514], [-8.1303, -0.8103, 1.1017], [-8.1352, -10.0489, -5.3363], [-8.1155, -0.7396, 5.3576], [-8.1391, -10.0191, -1.0273], [-6.505, -6.1782, -7.4553], [-6.5103, -4.672, -5.3175], [-6.5208, -6.1946, -3.1945], [-6.4144, -4.6163, -1.1201], [-15.7707, -6.1005, -7.6551], [-15.9994, -4.5048, -5.429], [-4.759, -0.8146, -3.1465], [-4.7061, -10.0969, -9.5284], [-4.822, -0.732, 1.1004], [-4.8578, -10.0457, -5.3158], [-14.6113, -0.7454, -3.1801], [-14.6461, -10.0661, -9.5666], [-3.2377, -6.1819, -7.4608], [-3.2027, -4.6621, -5.3491], [-3.2097, -6.1569, -3.2397], [-3.1744, -4.6758, -1.1004], [-12.921, -6.1734, -7.5174], [-12.9936, -4.6506, -5.3697], [-11.3053, -0.7555, -7.4399], [-11.3584, -10.113, -13.8127], [-9.6245, -6.1364, -11.8069], [-9.6941, -4.6618, -9.6281], [-8.1351, -0.7769, -7.4515], [-8.1259, -10.2799, -13.8051], [-18.0045, -8.0274, -4.3157], [-6.4027, -9.3161, -11.5289], [-16.2608, -1.7442, -1.0456], [-14.6304, -3.6659, 1.1028], [-14.5609, -7.2141, -5.4093], [-13.0261, -9.0104, -3.1917], [-13.074, -1.8151, -0.9923], [-11.4001, -3.6993, -3.2199], [-11.3343, -7.1925, -9.6721], [-11.4523, -3.5551, 1.0304], [-11.3791, -7.1502, -5.3044], [-1.6001, -3.6394, -3.1866], [-11.4641, -7.2056, -1.2163], [-9.7876, -9.0844, -7.4805], [-9.7719, -1.8109, -5.2569], [-9.7433, -9.0521, -3.1894], [-9.8073, -1.7605, -1.0239], [-9.7016, -8.996, 1.1719], [-9.7572, -1.7208, 3.2244], [-8.1274, -3.7054, -3.1567], [-8.1057, -7.252, -9.5831], [-8.1149, -3.711, 1.0191], [-8.1155, -7.19, -5.3509], [-17.8325, -3.6311, -3.3144], [-8.1089, -7.0759, -0.9418], [-6.4736, -9.086, -7.4598], [-6.4834, -1.8047, -5.2531], [-6.5039, -9.0673, -3.1863], [-6.4437, -1.7489, -1.0385], [-16.2825, -9.0017, -7.4264], [-6.4769, -1.686, 3.2021], [-4.8271, -3.6683, -3.2276], [-4.8578, -7.2052, -9.5525], [-4.7503, -3.5524, 0.9822], [-4.8704, -7.1618, -5.3221], [-14.6139, -3.5946, -3.1732], [-14.5237, -7.2152, -9.743], [-3.18, -9.0386, -7.3897], [-13.0102, -1.777, 3.2035], [-13.0131, -9.0542, -11.7394], [-3.1785, -1.8006, -1.0195], [-13.0592, -9.0389, -7.3935], [-12.9919, -1.7758, -5.3527], [-11.334, -3.6476, -7.4782], [-1.5556, -7.2387, -5.2616], [-9.9306, -9.3288, -11.4813], [-9.7263, -1.7746, -9.6135], [-8.1214, -3.6554, -7.4446], [-17.8405, -6.4077, -6.1281], [-16.2181, -6.2603, -3.3102]]}}}, "along b": {"the hops in one period of r²SCAN's route, each in some orientation and sense": [5, 4], "limiting hop": {"r²SCAN": 5, "PBEsol": 5, "RPBE": 5}, "migration barrier, eV": {"r²SCAN": 1.92, "PBEsol": 1.68, "RPBE": 1.86, "spread": "0.24 eV, or 13% of their mean size"}, "form 1 isn't on this route, whose barrier from its own lowest form is, in eV": {"r²SCAN": 1.57, "PBEsol": 1.52, "RPBE": 1.48}, "activation energy, with its formation, eV": {"r²SCAN": 5.98, "PBEsol": 5.46, "RPBE": 5.57, "spread": "0.52 eV, or 9% of their mean size"}, "r²SCAN migration volume": -0.6, "rates": {"r²SCAN unstable mode, i THz": 1.4, "r²SCAN Vineyard prefactor from form 1, in the fixed cell, THz": 29.0, "modes too soft to be harmonic, which count as 1.0 THz, with a slightly unstable one negative": [0.6, 0.8], "prefactor with thermal expansion, as used, THz": 25.0, "log10 of the passages over one such saddle each way, per second, over the number of defects in the lowest form": {"100 °C": {"r²SCAN": -12.5, "PBEsol": -9.2, "RPBE": -11.7, "spread": 3.3}, "300 °C": {"r²SCAN": -3.4, "PBEsol": -1.3, "RPBE": -2.9, "spread": 2.1}, "400 °C": {"r²SCAN": -0.9, "PBEsol": 0.8, "RPBE": -0.5, "spread": 1.7}}}, "log10 of the defect's own diffusion coefficient at 300 °C, in cm²/s": {"r²SCAN": -18.4, "PBEsol": -16.4, "RPBE": -18.0}, "limiting saddle, in r²SCAN": {"moving atoms": [{"element": "Hf", "off the straight line": 0.46, "neighbours": {"Al": "2 at 2.55, 2 at 2.70", "Hf": "2 at 2.56"}}, {"element": "Al", "off the straight line": 0.31, "neighbours": {"Hf": "2 at 2.55, 1 at 2.73, 1 at 2.77, 1 at 3.01, 1 at 3.05", "Al": "1 at 2.64, 1 at 2.70"}}, {"element": "Al", "off the straight line": 0.08, "neighbours": {"Al": "1 at 2.62, 1 at 2.72, 1 at 3.05", "Hf": "1 at 2.70, 1 at 2.74, 1 at 2.78, 2 at 2.89, 1 at 2.97, 1 at 3.27"}}], "structure": {"elements, in order": "Al48Hf49", "positions": [[-16.3119, -6.173, -3.207], [-16.312, -4.6471, -1.0648], [-14.5067, -0.7574, 1.0494], [-14.5068, -10.0627, -5.3211], [-13.0792, -6.1829, -3.2086], [-13.0792, -4.6373, -1.0631], [-11.4635, -0.7361, -3.1861], [-11.3386, -10.0338, -9.6325], [-11.388, -0.7439, 1.0539], [-11.3881, -10.0762, -5.3256], [-11.3386, -0.7863, 5.3608], [-11.4635, -10.084, -1.0856], [-9.7944, -6.2076, -7.4798], [-9.7847, -4.7882, -5.3183], [-9.7489, -6.2083, -3.1807], [-9.749, -4.6118, -1.091], [-9.7848, -6.032, 1.0466], [-9.7943, -4.6124, 3.2081], [-8.1648, -0.7021, -3.269], [-8.2326, -10.0593, -9.6104], [-8.1248, -0.7599, 1.0646], [-8.1247, -10.0602, -5.3363], [-8.2325, -0.7607, 5.3387], [-8.1649, -10.1179, -1.0026], [-6.5229, -6.1569, -7.4634], [-6.5018, -4.6589, -5.3213], [-6.4942, -6.1892, -3.2027], [-6.4942, -4.6309, -1.069], [-16.2513, -6.1612, -7.4937], [-16.2725, -4.6632, -5.3517], [-4.8312, -0.7261, -3.1701], [-4.7641, -10.099, -9.5512], [-4.9223, -0.7797, 1.0781], [-4.9222, -10.0404, -5.3498], [-14.5136, -0.7211, -3.2638], [-14.5807, -10.0941, -9.6449], [-3.28, -6.1378, -7.4747], [-3.2727, -4.6243, -5.3568], [-3.2775, -6.1463, -3.2167], [-3.2775, -4.6738, -1.055], [-13.022, -6.1958, -7.4582], [-13.0295, -4.6824, -5.3404], [-11.6225, -0.7963, -7.5108], [-11.6225, -10.0236, -13.8476], [-9.7465, -6.1774, -11.7512], [-9.7465, -4.6426, -9.6072], [-7.368, -1.0802, -7.6867], [-7.3681, -9.7399, -13.6717], [-6.3772, -9.0055, -11.4325], [-16.1267, -1.8147, -1.3826], [-14.706, -3.5862, 1.0696], [-14.7059, -7.2338, -5.3413], [-12.9977, -9.0413, -3.1918], [-12.9977, -1.7789, -1.0799], [-11.4216, -3.6851, -3.1805], [-11.3949, -7.1621, -9.6296], [-11.3973, -3.6187, 1.0336], [-11.3973, -7.2015, -5.3052], [-1.6454, -3.658, -3.1855], [-11.4215, -7.1351, -1.0912], [-9.7716, -9.0702, -7.4366], [-9.9017, -2.0888, -5.0511], [-9.7623, -9.0777, -3.1758], [-9.7623, -1.7425, -1.0959], [-9.9018, -8.7314, 0.7795], [-9.7716, -1.7499, 3.165], [-8.1131, -3.6525, -3.1957], [-8.1516, -7.1769, -9.5841], [-8.1387, -3.6364, 1.0685], [-8.1387, -7.1838, -5.3402], [-17.9011, -3.6431, -3.2309], [-8.1131, -7.1676, -1.0759], [-6.5145, -9.0673, -7.5138], [-6.455, -1.7816, -5.2145], [-6.5212, -9.1021, -3.1707], [-6.5212, -1.7181, -1.1009], [-16.2044, -9.0385, -7.6005], [-6.5145, -1.7527, 3.2421], [-4.8782, -3.6272, -3.199], [-4.9035, -7.1715, -9.5839], [-4.8901, -3.6492, 1.0803], [-4.8901, -7.1709, -5.352], [-14.6529, -3.6486, -3.2312], [-14.6277, -7.1929, -9.616], [-3.2928, -9.0036, -7.4718], [-13.0036, -1.7603, 3.2398], [-13.014, -8.9998, -11.7245], [-3.2644, -1.8203, -1.0905], [-13.0036, -9.0598, -7.5115], [-13.0423, -1.8165, -5.3432], [-11.38, -3.6786, -7.4725], [-1.6305, -7.1414, -5.3426], [-9.7397, -9.0732, -11.8688], [-9.7397, -1.7468, -9.4896], [-8.1926, -3.7074, -7.4092], [-17.9421, -7.1128, -5.4059], [0.4604, -0.0001, 2.1359]]}}}, "along c": {"the hops in one period of r²SCAN's route, each in some orientation and sense": [2], "limiting hop": {"r²SCAN": 2, "PBEsol": 2, "RPBE": 2}, "migration barrier, eV": {"r²SCAN": 1.38, "PBEsol": 1.2, "RPBE": 1.39, "spread": "0.19 eV, or 14% of their mean size"}, "form 1 isn't on this route, whose barrier from its own lowest form is, in eV": {"r²SCAN": 1.04, "PBEsol": 1.04, "RPBE": 1.01}, "activation energy, with its formation, eV": {"r²SCAN": 5.44, "PBEsol": 4.98, "RPBE": 5.1, "spread": "0.46 eV, or 9% of their mean size"}, "r²SCAN migration volume": -1.6, "rates": {"r²SCAN unstable mode, i THz": 1.2, "r²SCAN Vineyard prefactor from form 1, in the fixed cell, THz": 10.0, "prefactor with thermal expansion, as used, THz": 6.8, "log10 of the passages over one such saddle each way, per second, over the number of defects in the lowest form": {"100 °C": {"r²SCAN": -5.9, "PBEsol": -3.4, "RPBE": -5.9, "spread": 2.5}, "300 °C": {"r²SCAN": 0.7, "PBEsol": 2.3, "RPBE": 0.6, "spread": 1.7}, "400 °C": {"r²SCAN": 2.5, "PBEsol": 3.8, "RPBE": 2.5, "spread": 1.3}}}, "log10 of the defect's own diffusion coefficient at 300 °C, in cm²/s": {"r²SCAN": -14.5, "PBEsol": -12.9, "RPBE": -14.5}, "limiting saddle, in r²SCAN": {"moving atoms": [{"element": "Hf", "off the straight line": 0.27, "neighbours": {"Hf": "1 at 2.43, 2 at 2.85, 1 at 2.99", "Al": "2 at 2.57, 2 at 3.05, 1 at 3.07"}}, {"element": "Hf", "off the straight line": 0.27, "neighbours": {"Hf": "1 at 2.43, 2 at 2.85, 1 at 2.99", "Al": "2 at 2.57, 2 at 3.05, 1 at 3.07"}}], "structure": {"elements, in order": "Al48Hf49", "positions": [[-16.2255, -6.1342, -3.2038], [-16.2243, -4.6292, -1.0645], [-14.6246, -0.7574, 1.0679], [-14.6569, -10.0701, -5.321], [-12.9896, -6.1839, -3.2038], [-12.9871, -4.6671, -1.0768], [-11.2917, -0.6628, -3.2038], [-11.8393, -10.168, -9.4435], [-11.4657, -0.8113, 1.1341], [-11.3502, -10.0631, -5.3313], [-11.343, -0.7737, 5.3396], [-11.3501, -10.0631, -1.0763], [-9.7498, -6.1828, -7.4512], [-9.7498, -4.6214, -5.3369], [-9.7498, -6.1561, -3.2038], [-9.7497, -4.6214, -1.0706], [-9.7498, -6.1828, 1.0436], [-9.7499, -4.673, 3.2139], [-8.208, -0.6628, -3.2038], [-7.6602, -10.1678, -9.4435], [-8.034, -0.8112, 1.1341], [-8.1495, -10.0631, -5.3313], [-8.1567, -0.7737, 5.3396], [-8.1495, -10.0632, -1.0763], [-6.4403, -6.1409, -7.4579], [-6.5126, -4.6671, -5.3308], [-6.5101, -6.1839, -3.2038], [-6.5126, -4.6671, -1.0768], [-16.1898, -6.1409, -7.493], [-16.2242, -4.6291, -5.3431], [-4.8979, -0.7458, -3.2038], [-4.9074, -10.0702, -9.6299], [-4.8751, -0.7575, 1.0679], [-4.8427, -10.0701, -5.321], [-14.6018, -0.7458, -3.2038], [-14.5923, -10.07, -9.63], [-3.3099, -6.1409, -7.493], [-3.2754, -4.6291, -5.3431], [-3.2742, -6.1342, -3.2038], [-3.2754, -4.6292, -1.0645], [-13.0594, -6.1409, -7.4579], [-12.9871, -4.6671, -5.3308], [-11.4656, -0.8112, -7.5417], [-11.8394, -10.1679, -14.0508], [-9.7498, -6.3292, -11.7472], [-9.7498, -4.6731, -9.6215], [-8.034, -0.8113, -7.5416], [-7.6604, -10.168, -14.0507], [-6.5445, -8.9665, -11.7471], [-16.2221, -1.7581, -1.1162], [-14.6246, -3.6193, 1.0679], [-14.6226, -7.1787, -5.3216], [-12.9957, -9.0857, -3.2038], [-13.0237, -1.8429, -1.1032], [-11.3703, -3.607, -3.2038], [-11.4691, -7.1137, -9.526], [-11.3767, -3.6713, 1.0803], [-11.3878, -7.1763, -5.3498], [-1.6169, -3.683, -3.2038], [-11.3879, -7.1763, -1.0578], [-9.7498, -9.1583, -7.5438], [-9.7498, -1.688, -5.4334], [-9.7498, -9.0423, -3.2038], [-9.7498, -1.6879, -0.9742], [-9.7499, -9.1583, 1.1362], [-9.7498, -1.7805, 3.1769], [-8.1294, -3.607, -3.2038], [-8.0306, -7.1138, -9.5259], [-8.123, -3.6712, 1.0804], [-8.1118, -7.1763, -5.3498], [-17.8828, -3.683, -3.2038], [-8.1118, -7.1763, -1.0578], [-6.4163, -9.0052, -7.3401], [-6.4759, -1.8429, -5.3044], [-6.5039, -9.0857, -3.2038], [-6.4759, -1.8429, -1.1032], [-16.1658, -9.0052, -7.6108], [-6.4725, -1.7581, 3.252], [-4.8932, -3.6424, -3.2038], [-4.8731, -7.1787, -9.6293], [-4.8751, -3.6193, 1.0678], [-4.877, -7.1787, -5.3216], [-14.6065, -3.6424, -3.2038], [-14.6266, -7.1786, -9.6294], [-3.3338, -9.0052, -7.6109], [-13.0271, -1.7581, 3.252], [-12.9551, -8.9665, -11.7472], [-3.2776, -1.7582, -1.1162], [-13.0834, -9.0052, -7.3401], [-13.0237, -1.8429, -5.3044], [-11.3766, -3.6713, -7.488], [-1.7196, -7.1137, -5.4251], [-9.7497, -9.1522, -10.5318], [-9.7498, -1.7805, -9.5846], [-8.123, -3.6713, -7.488], [-17.7801, -7.1137, -5.425], [-0.0005, 1.6681, 4.1243]]}}}}, "for reference, copper's vacancy, calculated alike": {"migration barrier, eV": {"r²SCAN": 0.81, "PBEsol": 0.82, "RPBE": 0.69}, "activation energy, with its formation, eV": {"r²SCAN": 1.96, "PBEsol": 2.07, "RPBE": 1.68}}, "run_times": ["r²SCAN relaxation of the crystal, and its stresses in each functional, in our DFT code (4 atoms): 157 s on 16 vCPUs (AMD EPYC).", "r²SCAN relaxation in our DFT code (96 atoms): 23 s on 16 vCPUs (AMD EPYC).", "r²SCAN single point, with a search for lower electronic states, in our DFT code (96 atoms): 517 s on 16 vCPUs (AMD EPYC).", "PBEsol single point, with a search for lower electronic states, in our DFT code (96 atoms): 155 s on 16 vCPUs (Intel Xeon).", "RPBE single point, with a search for lower electronic states, in our DFT code (96 atoms): 271 s on 16 vCPUs (AMD EPYC).", "r²SCAN vibrations in our DFT code, 6 runs (96 to 97 atoms): 13 to 658 s each on one H200.", "search for forms and paths on a learned potential (97 atoms): 1,441 s on 16 vCPUs (Intel Xeon).", "r²SCAN single points on proposed structures in our DFT code, 4 runs (97 atoms): 139 to 305 s each on 16 vCPUs (AMD EPYC).", "r²SCAN relaxation in our DFT code, 6 runs (97 atoms): 8 to 17 s each on one H200.", "r²SCAN climbing-image elastic band in our DFT code, 8 runs (97 atoms): 24 to 34 s each on one H200.", "r²SCAN single point, with a search for lower electronic states, in our DFT code, 9 runs (97 atoms): 19 to 25 s each on one H200.", "PBEsol single point, with a search for lower electronic states, in our DFT code, 9 runs (97 atoms): 13 to 24 s each on one H200.", "RPBE single point, with a search for lower electronic states, in our DFT code, 9 runs (97 atoms): 13 to 18 s each on one H200."]}